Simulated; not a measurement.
{"series": "The slip by 1/2[1 -1 0] on (1 1 1) in L1₀ TiAl, by biaxial strain", "what_changes": "the biaxial strain", "about": "These values are gathered from the members' own records, and the series may have further members that aren't given here. A pair of members is compared in the methods that have both. The methods disagree on it if two put it in opposite orders, each by more than any stated margin, and it's otherwise too close to tell if one is within that margin. Signs are counted likewise. A percentage is null where the mean size is within the margin. Agreement between methods doesn't show that they're right.", "quantities": [{"quantity": "the highest energy on the straight path, in mJ/m²", "methods_and_checks": [{"for": ["−2% of biaxial strain", "+2% of biaxial strain"], "about": "r²SCAN relaxed a member in the DFT code, with plane waves and PAW, and any other functional is a single point on that structure, scaled to its own volume but for HSE06 and TASK. The strain lies in the fault's plane, and the crystal is free along the normal. The energy of slip hasn't been checked against measurements. The effect of strain or of carriers hasn't been checked against measurements."}, {"for": ["none"], "about": "r²SCAN relaxed a member in the DFT code, with plane waves and PAW, and any other functional is a single point on that structure, scaled to its own volume but for HSE06 and TASK. The energy of slip hasn't been checked against measurements."}], "members": [{"member": "−2% of biaxial strain", "note": "For 11 of the structures r²SCAN's search found a state with moments on most atoms of an element, of up to 0.7 μB, and up to 1.7 meV an atom lower. The host isn't a magnet, so that was taken as the functional's error, and the state without spin is given.", "r2SCAN": 969.0, "PBEsol": 905.0, "RPBE": 828.0, "LDA": 935.0}, {"member": "none", "note": "For 15 of the structures r²SCAN's search found a state with moments on most atoms of an element, of up to 0.8 μB, and up to 2.7 meV an atom lower. The host isn't a magnet, so that was taken as the functional's error, and the state without spin is given.", "r2SCAN": 990.0, "PBEsol": 921.0, "RPBE": 843.0, "LDA": 954.0}, {"member": "+2% of biaxial strain", "note": "For 16 of the structures r²SCAN's search found a state with moments on most atoms of an element, of up to 0.9 μB, and up to 6.2 meV an atom lower. The host isn't a magnet, so that was taken as the functional's error, and the state without spin is given. The free path has a cusp or a jump between two of its points, so its true top may lie between them.", "r2SCAN": 1007.0, "PBEsol": 935.0, "RPBE": 855.0, "LDA": 969.0}], "agreement": {"margin": 5.0, "all methods": {"on_each_member's_sign": {"agree": 3, "disagree": 0}, "on_each_pair's_order": {"agree": 3, "disagree": 0}}, "PBEsol against r2SCAN": {"on_each_member's_sign": {"agree": 3, "disagree": 0}, "on_each_pair's_order": {"agree": 3, "disagree": 0}, "mean_difference": -68.3, "mean_absolute_difference_as_percent_of_the_mean_size": 6.9, "mean_absolute_difference_in_changes_between_members_as_percent_of_their_mean_size": 21.1}, "RPBE against r2SCAN": {"on_each_member's_sign": {"agree": 3, "disagree": 0}, "on_each_pair's_order": {"agree": 3, "disagree": 0}, "mean_difference": -147.0, "mean_absolute_difference_as_percent_of_the_mean_size": 14.8, "mean_absolute_difference_in_changes_between_members_as_percent_of_their_mean_size": 28.9}, "LDA against r2SCAN": {"on_each_member's_sign": {"agree": 3, "disagree": 0}, "on_each_pair's_order": {"agree": 3, "disagree": 0}, "mean_difference": -36.0, "mean_absolute_difference_as_percent_of_the_mean_size": 3.6, "mean_absolute_difference_in_changes_between_members_as_percent_of_their_mean_size": 10.5}}}, {"quantity": "the highest energy on the path that relaxes sideways, in mJ/m²", "methods_and_checks": [{"for": ["−2% of biaxial strain", "+2% of biaxial strain"], "about": "r²SCAN relaxed a member in the DFT code, with plane waves and PAW, and any other functional is a single point on that structure, scaled to its own volume but for HSE06 and TASK. The strain lies in the fault's plane, and the crystal is free along the normal. The energy of slip hasn't been checked against measurements. The effect of strain or of carriers hasn't been checked against measurements."}, {"for": ["none"], "about": "r²SCAN relaxed a member in the DFT code, with plane waves and PAW, and any other functional is a single point on that structure, scaled to its own volume but for HSE06 and TASK. The energy of slip hasn't been checked against measurements."}], "members": [{"member": "−2% of biaxial strain", "note": "For 11 of the structures r²SCAN's search found a state with moments on most atoms of an element, of up to 0.7 μB, and up to 1.7 meV an atom lower. The host isn't a magnet, so that was taken as the functional's error, and the state without spin is given.", "r2SCAN": 615.0, "PBEsol": 551.0, "RPBE": 520.0, "LDA": 574.0}, {"member": "none", "note": "For 15 of the structures r²SCAN's search found a state with moments on most atoms of an element, of up to 0.8 μB, and up to 2.7 meV an atom lower. The host isn't a magnet, so that was taken as the functional's error, and the state without spin is given.", "r2SCAN": 588.0, "PBEsol": 519.0, "RPBE": 493.0, "LDA": 538.0}, {"member": "+2% of biaxial strain", "note": "For 16 of the structures r²SCAN's search found a state with moments on most atoms of an element, of up to 0.9 μB, and up to 6.2 meV an atom lower. The host isn't a magnet, so that was taken as the functional's error, and the state without spin is given. The free path has a cusp or a jump between two of its points, so its true top may lie between them.", "r2SCAN": 561.0, "PBEsol": 486.0, "RPBE": 467.0, "LDA": 501.0}], "agreement": {"margin": 5.0, "all methods": {"on_each_member's_sign": {"agree": 3, "disagree": 0}, "on_each_pair's_order": {"agree": 3, "disagree": 0}}, "PBEsol against r2SCAN": {"on_each_member's_sign": {"agree": 3, "disagree": 0}, "on_each_pair's_order": {"agree": 3, "disagree": 0}, "mean_difference": -69.3, "mean_absolute_difference_as_percent_of_the_mean_size": 11.8, "mean_absolute_difference_in_changes_between_members_as_percent_of_their_mean_size": 20.4}, "RPBE against r2SCAN": {"on_each_member's_sign": {"agree": 3, "disagree": 0}, "on_each_pair's_order": {"agree": 3, "disagree": 0}, "mean_difference": -94.7, "mean_absolute_difference_as_percent_of_the_mean_size": 16.1, "mean_absolute_difference_in_changes_between_members_as_percent_of_their_mean_size": 1.9}, "LDA against r2SCAN": {"on_each_member's_sign": {"agree": 3, "disagree": 0}, "on_each_pair's_order": {"agree": 3, "disagree": 0}, "mean_difference": -50.3, "mean_absolute_difference_as_percent_of_the_mean_size": 8.6, "mean_absolute_difference_in_changes_between_members_as_percent_of_their_mean_size": 35.2}}}]}